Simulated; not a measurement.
{"property": "local vibrational modes of a defect", "host": "zinc-blende GaAs", "formula": "GaAs", "defect": "Be on a site of Ga paired with Ga on a site of As", "symbol": "Be_Ga–Ga_As", "charge": "-1", "space_group_of_the_host": "F-43m", "series": ["Local modes of Be on a site of Ga paired with another defect, in zinc-blende GaAs", "Local modes of Be_Ga–Ga_As in zinc-blende GaAs, by charge", "Local modes of Be_Ga–Ga_As(-1) across hosts"], "method": "Every value is calculated by DFT, and not measured, in the plane-wave PAW program VASP 6.6.1, and is in the meta-GGA r²SCAN unless it's under another method's name. The cell has 64 sites, on the lattice of r²SCAN in our DFT code, with a shifted 2×2×2 k-mesh, a cutoff of 500 eV and the PAW files As_GW, Be and Ga_d_GW. Its charge has a uniform background, and its forces no correction for that. Each run began with a rough one in PBEsol, from neutral atoms, whose mismatch in charge can set off a BRMIX warning there. The form and spin that it starts from were the lowest at this charge in HSE06, in a search of many sites, shapes and spins in our DFT code, on an earlier build, in which this charge is stable for some Fermi levels. That leaves out states whose carrier spreads into the host's bands. Such a search misses a lower form in about 4% of cases. r²SCAN relaxed that start, and moved the light atom (Be#1) by ±0.02 Å along three axes. The other force constants began as the perfect supercell's in r²SCAN, with guessed springs for new bonds. Those that a local mode needs were then calculated, by further moves along it, until at least 95% of it lay along calculated moves. That analysis is by our own code. To compare methods, r²SCAN, the screened hybrid HSE06 and the GGAs PBEsol and RPBE were each set to relax the defect in a cell of 64 sites with one k-point, and to move it there along the highest of those modes, up to three (only the highest of a degenerate set), allowing for a small change in their shape. All keep that one lattice. Each method's own would change its values. There is no dispersion term, spin–orbit coupling, temperature or zero-point expansion of the lattice.", "lab_check": "For modes of heavier atoms, r²SCAN passed a check against 45 measured lines in semiconductors, with none in an oxide. It found no mode for one. Its harmonic values of the rest were 2.0% off on average and 9% at worst, and its changes between defects in one host were 8% off, with the right sign in 269 of the 270 that were over 3%. HSE06 was about 2% off, and PBEsol and RPBE 3 to 4% too low. Over both H and heavier atoms, 45 isotope shifts were 4.6% off. Most of the measured lines were read in abstracts, reviews and tables, and no mode in a gap of the host's bands was among them.", "known_error": "No larger cell was tried in this host. In silicon, a cell of this size with this k-mesh mostly gave wavenumbers up to 3% lower than one of 216 sites, and another structure for H beside Pt or Ag. Harder PAW files at 950 eV changed 115 defects' modes by 0.5% on average and 7% at most. Moving every atom changed three defects' by at most 0.2%. A mode near a band's edge can count as local in one cell and not in another, and one can be missed if it's weakly localised, above all in a gap, or if it lies mostly on a displaced neighbour. Under 1,000 cm⁻¹ HSE06's values, which come from its forces, are now and then rough. ", "definitions": "A local mode here lies outside the perfect crystal's phonon bands (over 1% above their top, or in a gap and 2.5% clear of them), and has at least 30% of its kinetic energy on the light atoms and their neighbours. The defect's other atoms may have modes of their own, which are given apart, and only where they were calculated and lie over 2% above the bands. The point group is that of the atoms within about 3 Å of the defect, to 0.05 Å. Modes that it makes degenerate are given as one, at their mean, since the cell's shape and its k-points can split them, and can lower the point group too. Wavenumbers are harmonic unless they're called anharmonic, and are for each element's commonest isotope. Whether a mode shows in infrared absorption or Raman scattering isn't calculated. A light atom's force constants and own wavenumbers are with every other atom held, along its three principal axes, and aren't lines of a spectrum. Its quartiles are those of the wavenumbers among which its kinetic energy along that axis is shared once all atoms move. Inside the host's bands these are rough, since they rest mostly on the perfect crystal's force constants, and are no sharp lines. A small v is a vacancy.", "structure_in_r²SCAN": {"shape": "One Ga lies on a 4-fold site of As, with 3 Ga at 2.38 Å. One Be lies 0.50 Å from a 4-fold site of Ga, with 3 As at 2.21 to 2.22 Å. Those two atoms are 3.22 Å apart.", "point_group": "C3v", "atoms_Å": {"Be#1": "0.000 0.000 0.000", "As#2": "1.657 -1.040 -1.039", "As#3": "-1.040 -1.040 1.657", "As#4": "-1.039 1.656 -1.041", "Ga#5": "1.859 1.855 1.859"}, "largest_force_left_eV/Å": 0.007}, "electrons_in_r²SCAN": {"net_spin_μB": 0, "least_gap_within_one_spin_at_the_k_point_eV": 0.7, "energies_of_other_net_spins_above_it_unrelaxed_with_64_sites_and_one_k_point_eV": {"2 μB": 0.98}}, "top_of_the_host's_phonon_bands_in_r²SCAN": "285 cm⁻¹, from the force constants of a perfect cell of 216 sites. Those lack the long-range field of the longest longitudinal optical waves, which may lie higher, or in a gap. Without that field a gap among the optical bands can also close, and a mode in it then isn't listed.", "local_modes": [{"r²SCAN_wavenumber_cm⁻¹": 550, "degeneracy": 2, "split_in_this_cell_into_cm⁻¹": [550, 550], "lies": "93% above the host's phonon bands", "shares_of_its_kinetic_energy": {"Be#1": 0.93, "As#2": 0.02, "As#3": 0.02, "As#4": 0.02}, "by_method_with_64_sites_and_one_k_point_cm⁻¹": {"r²SCAN": 541, "HSE06": 560, "PBEsol": 539, "RPBE": 561}, "methods'_range_as_%_of_their_mean": 4.1}, {"r²SCAN_wavenumber_cm⁻¹": 300, "degeneracy": 1, "lies": "5% above the host's phonon bands, but so near them that the longest longitudinal optical waves, which the cell lacks, may reach it", "shares_of_its_kinetic_energy": {"Be#1": 0.84, "As#2": 0.02, "As#3": 0.02, "As#4": 0.02}, "moves_for_a_longest_of_1": {"Be#1": "0.58 0.58 0.58", "As#2": "-0.01 -0.04 -0.04", "As#3": "-0.04 -0.04 -0.01", "As#4": "-0.04 -0.01 -0.04"}, "changes_of_bonds_with_those_moves": {"Be#1–As#4": 0.14, "Be#1–As#3": 0.14, "Be#1–As#2": 0.14}, "direction_of_Be#1's_move": "0° from a ⟨111⟩ direction", "by_method_with_64_sites_and_one_k_point_cm⁻¹": {"r²SCAN": 294, "HSE06": 303, "PBEsol": 285, "RPBE": 293}, "methods'_range_as_%_of_their_mean": 6.0}], "light_atoms_in_r²SCAN": [{"atom": "Be#1", "neighbours_Å": {"As#4": 2.215, "As#3": 2.215, "As#2": 2.215}, "principal_axes": [{"axis": "0.34 -0.81 0.47", "force_constant_eV/Å²": 9.35, "own_wavenumber_cm⁻¹": 531, "quartiles_cm⁻¹": [550, 550, 550]}, {"axis": "0.74 -0.08 -0.66", "force_constant_eV/Å²": 9.35, "own_wavenumber_cm⁻¹": 531, "quartiles_cm⁻¹": [550, 550, 550]}, {"axis": "0.58 0.58 0.58", "force_constant_eV/Å²": 2.77, "own_wavenumber_cm⁻¹": 289, "quartiles_cm⁻¹": [300, 300, 300]}]}], "bonds_by_method_with_64_sites_and_one_k_point_Å": {"mean from Be#1 to As#4, As#3 and As#2": {"r²SCAN": 2.215, "HSE06": 2.213, "PBEsol": 2.217, "RPBE": 2.202}}, "host_crystal": {"primitive_cell_Å": ["2.8340 -2.8341 0.0000", "-2.8340 0.0000 -2.8340", "2.8340 2.8341 0.0000"], "supercell_matrices": {"64 sites": [[2, 4, 2], [2, 0, 2], [2, 0, -2]]}}, "run_times": ["r²SCAN relaxation, force constants and local modes, in VASP, in the small cell, on a 2×2×2 k-mesh (64 atoms): 2,232 s on 32 vCPUs (AMD EPYC).", "r²SCAN relaxation and displacements, in VASP, in the small cell (64 atoms): 1,020 s on 16 vCPUs (AMD EPYC).", "HSE06 relaxation and displacements, in VASP, in the small cell (64 atoms): 1,414 s on 32 vCPUs (AMD EPYC).", "PBEsol relaxation and displacements, in VASP, in the small cell (64 atoms): 408 s on 16 vCPUs (AMD EPYC).", "RPBE relaxation and displacements, in VASP, in the small cell (64 atoms): 579 s on 16 vCPUs (AMD EPYC).", "r²SCAN single point at another spin, in VASP, in the small cell (64 atoms): 93 s on 32 vCPUs (Intel Xeon)."]}